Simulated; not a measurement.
{"reaction": "Hf(CH3O)4 + N2H4 → Hf(NH2NH)(CH3O)3 + CH3OH", "what": "Protolysis in the gas: the NH2NH of N2H4 takes the place of CH3O on Hf, and that leaves with its H.", "about": "One reaction of two uncharged molecules in the gas. The first is a precursor for atomic layer or chemical vapour deposition, a fragment of one or the product of its earlier exchanges, and the other a co-reactant, etchant, by-product or radical that it may meet. Such reactions run where doses overlap, and are only analogues of those on a surface. The reaction was listed by rule, so the same pair may react faster in another way, and its molecules may never have been made. Each is taken as a monomer, though some, such as BH3 and many of Al's, dimerise. Formulas show which atoms are joined, and no multiple bonds.", "method": {"program": "PySCF 2.15.1, in Gaussian basis sets with density fitting. Elements beyond Kr have scalar-relativistic core potentials, and lighter ones no relativity.", "search": "The learned potential OrbMol-v2 searched each molecule's shapes, conformers and spins. It sought the path from random guesses with the bonds half made, and by drawing the free molecules together, and followed each saddle down on both sides. Isomers of one complex are taken to interconvert freely.", "structures": "The lowest few forms of each molecule and the lowest path's saddles were relaxed in ωB97X-D3(BJ), in def2-TZVP with def2-SVP on C and H. So were that path's intermediates, and the reactants' complex and the deepest one where the potential binds them by over 34 kJ/mol, in one whole spin. That functional also gave the harmonic vibrations (by finite differences), the dipoles, the Mayer bond orders and the Hirshfeld charges, whose free atoms are spherical, spin-restricted Hartree–Fock ones.", "energies": "Single points on those structures in def2-TZVPD, with no counterpoise correction. ωB97M-V is the main method, and each molecule has the spin that is lowest in it. Open shells are unrestricted, and so is a singlet saddle, pair's complex or molecule with a partly filled d shell, where ωB97X-D3(BJ) finds that lower. Those states were tested for stability only in that functional, from which the others start. The d⁰ molecules of Cr, Ru and Os were tested too, unless a doubt says otherwise, but are taken as open shells only where all four functionals prefer that by 8 kJ/mol or more, since exact exchange favours it. Other singlet molecules are restricted and untested. r²SCAN has no exact exchange, and usually puts barriers too low. Spin–orbit coupling is left out, but for the levels of free O, OH and halogen atoms, which are from separate first-order PBE0 runs in our DFT code.", "CCSD(T)": "On restricted Hartree–Fock orbitals with a frozen core, in def2-TZVPP, plus MP2's change on going to def2-QZVPP. It isn't extrapolated to a complete basis. Transition metals' outer s and p shells, and the d shells of Ga to Br and In to I, are correlated in these valence bases with no counterpoise correction, which overbinds their saddles and complexes (by up to 26 kJ/mol, or 39%, in a few tests in MP2).", "thermal_terms": "Ideal gases at 1 bar, of rigid rotors with unscaled harmonic vibrations, each in one conformer. The entropy of modes under about 100 cm⁻¹ is damped by Grimme's formula. All the methods share these terms.", "rates": "Transition-state theory from the free reactants over each saddle, with Eckart's tunnelling. That is in series with their meeting, as hard spheres 5 Å across, and with the products' parting, by detailed balance with such a meeting (or for a single product, with its falling apart at kT/h). They're forward rates, in the limit of high pressure, with any complex in a steady state. An error of 10 kJ/mol changes one eightfold at 300 °C. The shared entropies' error can be tenfold too, and isn't in the spread."}, "known_errors": ["Against measurements on small molecules, ωB97M-V missed three of our five marks. Its reaction enthalpies are off by 7 kJ/mol on average (8%) in 27 cases with no transition metal, which passed, and by 20 (24%) in 14 with one, which missed. Its 16 rates of abstraction are off threefold on average, which passed. Its 12 other rates are off twentyfold, and their changes between like cases by 106%, which missed. The worst are its only two of transition metals: Ti(NMe2)4 with NH3 is ten million times too slow, for no known reason, and Fe(CO)4 with H2, which changes spin, 20,000 times too fast. Its 20 activation energies are off by 7 kJ/mol (42%), which missed. In that order CCSD(T), which lacks that Ti case, is off by 6%, 16%, elevenfold, eightfold and 21%. Four more cases have no calculated rate. Nearly all the rates are of silanes and germanes, and none is of Mo, W, Ru, Rh or Ir, nor of an exchange between centres, a silylation, an addition to an oxo or a transfer of O.", "In 47 random cases with a rate, most of them small, a separate search from other random starts gave one over ten times higher in 1 (2%), by 300,000 times, and over ten times lower in 2.", "DFT refines only the potential's lowest saddle for a stage, unless that fails. "], "molecules": {"Hf(CH3O)4": {"spin": "singlet", "reacting_bonds": ["Hf–O 1.93 Å, order 0.98"], "charges_e": ["Hf +0.88"], "dipole_D": 0.02, "symmetry_number": 12}, "N2H4": {"spin": "singlet", "reacting_bonds": ["H–N 1.02 Å, order 0.99"], "dipole_D": 2.04, "symmetry_number": 2}, "Hf(NH2NH)(CH3O)3": {"spin": "singlet", "reacting_bonds": ["Hf–N 2.06 Å, order 0.87; summed over that group's 2 donor atoms, 1.16"], "charges_e": ["Hf +0.79"], "dipole_D": 2.36, "symmetry_number": 1}, "CH3OH": {"spin": "singlet", "reacting_bonds": ["H–O 0.96 Å, order 0.98"], "dipole_D": 1.78, "symmetry_number": 1}}, "reaction_enthalpy_at_298_K_kJ_mol": {"ωB97M-V": 41.2, "PW6B95-D3(BJ)": 43.0, "PBE0-D3(BJ)": 41.4, "r²SCAN-D4": 41.2, "CCSD(T)": 39.9, "range": "3.1 kJ/mol, 7% of their mean size", "signs": "agree"}, "of_which_zero_point_kJ_mol": -1.7, "reaction_entropy_at_298_K_J_mol_K": 11.3, "ωB97M-V_reaction_free_energy_at_1_bar_kJ_mol": {"100 °C": 36.2, "200 °C": 33.8, "300 °C": 31.2, "400 °C": 28.3}, "paths": [{"whole_spin": "singlet", "tries": 200, "path": "The lowest found. A lower one may exist.", "stages": [{"saddle_between": "the reactants' complex and the products' complex, by descents on the potential, whose saddle is like this one", "imaginary_mode_cm-1": "960i", "enthalpy_over_the_free_reactants_at_298_K_kJ_mol": {"ωB97M-V": 0.8, "PW6B95-D3(BJ)": 9.6, "PBE0-D3(BJ)": -0.5, "r²SCAN-D4": -9.8, "range": "19.4 kJ/mol, of values near zero", "signs": "differ"}, "of_which_zero_point_kJ_mol": -4.0, "entropy_at_298_K_J_mol_K": -171.8, "parting": ["Hf–O 2.27 Å, order 0.42", "H–N 1.31 Å, order 0.43"], "forming": ["Hf–N 2.27 Å, order 0.50; summed over that group's 2 donor atoms, 0.80", "H–O 1.19 Å, order 0.52"], "charge_on_the_first_reactants_atoms_e": -0.15, "structure_Å": "Hf 0.00 0.00 0.00; C 1.10 -1.05 -2.95; H 0.34 -0.94 -3.75; H 1.44 -2.10 -2.94; H 1.97 -0.42 -3.23; O 0.58 -0.68 -1.72; C -1.20 1.86 -2.40; H -1.91 2.66 -2.67; H -1.42 0.97 -3.02; H -0.18 2.20 -2.64; O -1.30 1.56 -1.02; C 1.47 2.79 0.63; H 0.65 3.37 0.17; H 2.41 3.04 0.11; H 1.57 3.11 1.68; O 1.22 1.42 0.56; C 0.80 -2.73 1.66; H 1.56 -2.64 2.47; H 1.24 -3.33 0.85; H -0.05 -3.30 2.07; O 0.40 -1.48 1.21; N -1.90 0.33 1.38; H -1.87 -0.34 2.13; H -2.47 1.13 1.61; N -2.25 -0.28 0.12; H -2.09 0.75 -0.69; H -3.02 -0.93 0.19"}], "lowest_complexes_found": [{"what": "the reactants' complex", "enthalpy_over_the_free_reactants_at_298_K_kJ_mol": {"ωB97M-V": -71.4, "PW6B95-D3(BJ)": -62.1, "PBE0-D3(BJ)": -67.0, "r²SCAN-D4": -72.2, "range": "10.1 kJ/mol, 15% of their mean size", "signs": "agree"}, "entropy_at_298_K_J_mol_K": -158.3, "parting": ["Hf–O 2.00 Å, order 0.87", "H–N 1.02 Å, order 0.98"], "forming": ["Hf–N 2.43 Å, order 0.32; summed over that group's 2 donor atoms, 0.34", "H–O 2.12 Å, order 0.04"], "charge_on_the_first_reactants_atoms_e": -0.2}]}], "rates": {"°C": [100, 200, 300, 400], "log10_rate_constant_cm3_per_molecule_and_s": {"ωB97M-V": [-15.5, -15.1, -14.8, -14.6], "PW6B95-D3(BJ)": [-16.6, -16.1, -15.6, -15.3], "PBE0-D3(BJ)": [-15.3, -15.0, -14.7, -14.5], "r²SCAN-D4": [-14.6, -14.0, -13.9, -13.8], "range": [2.0, 2.1, 1.7, 1.5]}, "ωB97M-V_log10_chance_per_collision": [-6.1, -5.8, -5.5, -5.3], "ωB97M-V_limited_at_300_°C_by": "a saddle", "ωB97M-V_tunnelling_factor_at_the_highest_saddle": [1.0, 1.0, 1.0, 1.0]}, "run_times": ["search over shapes, conformers and spins, with the learned potential OrbMol-v2, 4 runs (6 to 21 atoms): 12 to 63 s each on 4 vCPUs (AMD EPYC, Intel Xeon).", "ωB97X-D3(BJ) relaxations and vibrations, and single points in four functionals, in PySCF (21 atoms): 1,650 s on 8 vCPUs (AMD EPYC).", "ωB97X-D3(BJ) relaxations and vibrations, and single points in four functionals, in PySCF, 2 runs (6 atoms): 31 to 35 s each on 4 vCPUs (AMD EPYC).", "ωB97X-D3(BJ) relaxations and vibrations, and single points in four functionals, in PySCF (21 atoms): 899 s on 16 vCPUs (AMD EPYC).", "search for a reaction's path, with the learned potential OrbMol-v2, 2 runs (27 atoms): 675 to 962 s each on 16 vCPUs (Intel Xeon).", "ωB97X-D3(BJ) saddle search and vibrations, and single points in four functionals, in PySCF (27 atoms): 3,021 s on 16 vCPUs (AMD EPYC).", "ωB97X-D3(BJ) relaxation of a complex, its vibrations, and single points in four functionals, in PySCF (27 atoms): 3,024 s on 16 vCPUs (AMD EPYC).", "CCSD(T) in a triple-zeta basis, and MP2 in that and a quadruple-zeta one, in PySCF, 2 runs (21 atoms): 6,277 to 13,649 s each on 32 vCPUs (AMD EPYC).", "CCSD(T) in a triple-zeta basis, and MP2 in that and a quadruple-zeta one, in PySCF, 2 runs (6 atoms): 21 to 22 s each on 4 vCPUs (AMD EPYC)."]}